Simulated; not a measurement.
{"series": "Reactions of TiH3I in the gas: exchange at Ti–I", "what_changes": "the other molecule", "about": "These values are gathered from the members' own records, and the series may have further members that aren't given here. A pair of members is compared in the methods that have both. The methods disagree on it if two put it in opposite orders, each by more than any stated margin, and it's otherwise too close to tell if one is within that margin. Signs are counted likewise. A percentage is null where the mean size is within the margin. Agreement between methods doesn't show that they're right.", "quantities": [{"quantity": "the reaction's enthalpy at 298 K, in kJ/mol", "methods_and_checks": ["Single points in def2-TZVPD in PySCF, on ωB97X-D3(BJ) structures (or in a few cases ωB97X-V's) that the learned potential OrbMol-v2 proposed, with harmonic thermal terms. Each is one reaction of free molecules in the gas, which was listed by rule, and the pair may react faster in another way. Against measurements on small molecules, ωB97M-V missed three of our five marks. Its reaction enthalpies are off by 7 kJ/mol on average (8%) in 27 cases with no transition metal, which passed, and by 20 (24%) in 14 with one, which missed. Its 16 rates of abstraction are off threefold on average, which passed. Its 12 other rates are off twentyfold, and their changes between like cases by 106%, which missed. The worst are its only two of transition metals: Ti(NMe2)4 with NH3 is ten million times too slow, for no known reason, and Fe(CO)4 with H2, which changes spin, 20,000 times too fast. Its 20 activation energies are off by 7 kJ/mol (42%), which missed. In that order CCSD(T), which lacks that Ti case, is off by 6%, 16%, elevenfold, eightfold and 21%. Four more cases have no calculated rate. Nearly all the rates are of silanes and germanes, and none is of Mo, W, Ru, Rh or Ir, nor of an exchange between centres, a silylation, an addition to an oxo or a transfer of O."], "members": [{"member": "TiH3I + AlH3 → TiH4 + AlH2I", "note": "Its own record has doubts.", "ωB97M-V": 39.0, "PW6B95-D3(BJ)": 48.0, "PBE0-D3(BJ)": 46.1, "r²SCAN-D4": 52.9}, {"member": "TiH3I + BH3 → TiH4 + BH2I", "note": "Its own record has doubts.", "ωB97M-V": 117.1, "PW6B95-D3(BJ)": 123.8, "PBE0-D3(BJ)": 121.1, "r²SCAN-D4": 128.5}, {"member": "TiH3I + H2 → TiH4 + HI", "ωB97M-V": 175.0, "PW6B95-D3(BJ)": 189.0, "PBE0-D3(BJ)": 186.6, "r²SCAN-D4": 198.2}, {"member": "TiH3I + SiH4 → TiH4 + SiH3I", "ωB97M-V": 114.1, "PW6B95-D3(BJ)": 124.2, "PBE0-D3(BJ)": 121.2, "r²SCAN-D4": 131.3}], "agreement": {"margin": 4.0, "all methods": {"on_each_member's_sign": {"agree": 4, "disagree": 0}, "on_each_pair's_order": {"agree": 5, "disagree": 0, "too_close_to_tell": 1}}, "PW6B95-D3(BJ) against ωB97M-V": {"on_each_member's_sign": {"agree": 4, "disagree": 0}, "on_each_pair's_order": {"agree": 5, "disagree": 0, "too_close_to_tell": 1}, "mean_difference": 9.95, "mean_absolute_difference_as_percent_of_the_mean_size": 8.9, "mean_absolute_difference_in_changes_between_members_as_percent_of_their_mean_size": 5.6}, "PBE0-D3(BJ) against ωB97M-V": {"on_each_member's_sign": {"agree": 4, "disagree": 0}, "on_each_pair's_order": {"agree": 5, "disagree": 0, "too_close_to_tell": 1}, "mean_difference": 7.45, "mean_absolute_difference_as_percent_of_the_mean_size": 6.7, "mean_absolute_difference_in_changes_between_members_as_percent_of_their_mean_size": 5.5}, "r²SCAN-D4 against ωB97M-V": {"on_each_member's_sign": {"agree": 4, "disagree": 0}, "on_each_pair's_order": {"agree": 5, "disagree": 0, "too_close_to_tell": 1}, "mean_difference": 16.4, "mean_absolute_difference_as_percent_of_the_mean_size": 14.8, "mean_absolute_difference_in_changes_between_members_as_percent_of_their_mean_size": 9.4}}}]}